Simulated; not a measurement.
{"series": "Adsorption of the compounds MCl4 on fluorinated wurtzite ZnO(10-10), with 11.9 F per nm², beyond DFT", "what_changes": "the central atom M", "about": "These values are gathered from the members' own records, and the series may have further members that aren't given here. A pair of members is compared in the methods that have both. The methods disagree on it if two put it in opposite orders, each by more than any stated margin, and it's otherwise too close to tell if one is within that margin. Signs are counted likewise. A percentage is null where the mean size is within the margin. Agreement between methods doesn't show that they're right.", "quantities": [{"quantity": "adsorption energy, in eV", "methods_and_checks": ["Plane-wave PAW DFT, with one adsorbate in a periodic slab's cell. A learned potential proposed the poses, r²SCAN+rVV10 relaxed the best, and the other functionals took its lowest structure, which they relaxed again on metals and left as it was elsewhere, so another form may be lower in them. Each value is for the lowest structure found in which the adsorbate stays whole, counted from the clean slab and the free adsorbate, and is negative for binding. A member that reacted in every start, or in effect in its lowest structure, is missing. Reactions weren't searched for and no barrier was calculated, so a member with no remark on a lower product may be only metastable too. Members can also differ in their cell, as each one's coverage shows, and unlike surfaces in their slab's thickness and in how fully they're ended. The methods beyond DFT are single points on r²SCAN+rVV10's structures. The RPA takes the whole slab and PBEsol's orbitals, and rSE adds renormalised single excitations. A CCSD(T)-corrected value is RPA+rSE's on the slab, or failing that r²SCAN+rVV10's, plus CCSD(T)'s difference from it on a capped cluster."], "members": [{"member": "SiCl4", "note": "0.7 per nm²; no bond to the surface; counted from a metastable form of the clean slab; the search also met a lower product of a reaction, at -1.74 eV in r²SCAN+rVV10; in r²SCAN+rVV10 its class is unchecked against measurements; in RPA+rSE its class is unchecked against measurements", "RPA+rSE": -0.48, "RPA": -0.33, "r²SCAN+rVV10": -0.54, "rev-vdW-DF2": -0.37, "RPBE-D3": -0.36, "HSE06-D3": -0.56, "ωB97M-V": -0.53}, {"member": "TiCl4", "note": "0.7 per nm²; Ti bonded to the surface's O at 1.91 Å, with 1 Ti–Cl bond much stretched, with 1 Zn–O and 2 Zn–F bonds of the slab opened; counted from a metastable form of the clean slab; the search also met a lower product of a reaction, at -2.28 eV in r²SCAN+rVV10; in r²SCAN+rVV10 its class is unchecked against measurements; its own record has a doubt; in RPA+rSE its class is unchecked against measurements", "RPA+rSE": -2.14, "RPA": -1.18, "r²SCAN+rVV10": -1.93, "rev-vdW-DF2": -1.03, "RPBE-D3": -0.45, "HSE06-D3": -1.63, "ωB97M-V": -1.83}, {"member": "HfCl4", "note": "0.7 per nm²; Hf bonded to the surface's O at 2.08 Å, with 2 Zn–F bonds of the slab opened; counted from a metastable form of the clean slab; the search also met a lower product of a reaction, at -3.17 eV in r²SCAN+rVV10; in r²SCAN+rVV10 its class is unchecked against measurements; in RPA+rSE its class is unchecked against measurements", "RPA+rSE": -2.5, "RPA": -1.8, "r²SCAN+rVV10": -2.5, "rev-vdW-DF2": -1.54, "RPBE-D3": -0.88, "HSE06-D3": -2.16, "ωB97M-V": -2.48}], "agreement": {"margin": 0.05, "all methods": {"on_each_member's_sign": {"agree": 3, "disagree": 0}, "on_each_pair's_order": {"agree": 3, "disagree": 0}}, "RPA against RPA+rSE": {"on_each_member's_sign": {"agree": 3, "disagree": 0}, "on_each_pair's_order": {"agree": 3, "disagree": 0}, "mean_difference": 0.603, "mean_absolute_difference_as_percent_of_the_mean_size": 35.4, "mean_absolute_difference_in_changes_between_members_as_percent_of_their_mean_size": 40.1}, "r²SCAN+rVV10 against RPA+rSE": {"on_each_member's_sign": {"agree": 3, "disagree": 0}, "on_each_pair's_order": {"agree": 3, "disagree": 0}, "mean_difference": 0.05, "mean_absolute_difference_as_percent_of_the_mean_size": 5.3, "mean_absolute_difference_in_changes_between_members_as_percent_of_their_mean_size": 13.4}, "rev-vdW-DF2 against RPA+rSE": {"on_each_member's_sign": {"agree": 3, "disagree": 0}, "on_each_pair's_order": {"agree": 3, "disagree": 0}, "mean_difference": 0.727, "mean_absolute_difference_as_percent_of_the_mean_size": 42.6, "mean_absolute_difference_in_changes_between_members_as_percent_of_their_mean_size": 49.5}, "RPBE-D3 against RPA+rSE": {"on_each_member's_sign": {"agree": 3, "disagree": 0}, "on_each_pair's_order": {"agree": 3, "disagree": 0}, "mean_difference": 1.14, "mean_absolute_difference_as_percent_of_the_mean_size": 67.0, "mean_absolute_difference_in_changes_between_members_as_percent_of_their_mean_size": 77.7}, "HSE06-D3 against RPA+rSE": {"on_each_member's_sign": {"agree": 3, "disagree": 0}, "on_each_pair's_order": {"agree": 3, "disagree": 0}, "mean_difference": 0.257, "mean_absolute_difference_as_percent_of_the_mean_size": 18.2, "mean_absolute_difference_in_changes_between_members_as_percent_of_their_mean_size": 29.2}, "ωB97M-V against RPA+rSE": {"on_each_member's_sign": {"agree": 3, "disagree": 0}, "on_each_pair's_order": {"agree": 3, "disagree": 0}, "mean_difference": 0.0933, "mean_absolute_difference_as_percent_of_the_mean_size": 7.4, "mean_absolute_difference_in_changes_between_members_as_percent_of_their_mean_size": 17.8}}}]}